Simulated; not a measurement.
{"formula": "RaYAgS3", "space_group": "C2/m", "property": "effective masses", "method": {"name": "r²SCAN+rVV10 without spin–orbit coupling or phonons, as the bare bands' conductivity masses, averaged over each edge's carriers at 300 K", "program": "The DFT code and BoltzTraP2 26.3.1", "known_error": "In our tests against HSE06 with spin–orbit coupling, r²SCAN's mean masses were 8% off for the electrons of 12 semiconductors and 13% off for the holes of nine, which were mostly too light."}, "notes": ["A carrier's mass is the harmonic mean over directions.", "The distance to the next band is the least at one k-point, among the states within 0.1 eV of the edge.", "Coordinates of k are in the reciprocal axes of the conventional cell.", "The remaining notes are on the crystal's structure and ground state.", "Nearly all the compounds of Ra from which the hull is built are copies of like elements' compounds, so a missing competing phase is likelier than usual.", "r²SCAN+rVV10 puts Cu's and Ag's filled d levels too high, so such a compound's gap is typically 0.6 to 1.1 eV too narrow, and can close."], "structure": {"cell": {"a": 17.609, "b": 4.085, "c": 8.647, "beta": 102.6}, "sites": [["Ag", "4i", 0.0176, 0, 0.7091], ["Ra", "4i", 0.3632, 0, 0.9299], ["Y", "4i", 0.3372, 0, 0.4219], ["S", "2a", 0, 0, 0], ["S", "2d", 0, 0.5, 0.5], ["S", "4i", 0.1739, 0, 0.795], ["S", "4i", 0.175, 0, 0.3716]], "relaxed_in": "r²SCAN+rVV10", "starting_structure": "a guess, made by putting other elements into another crystal's structure, with its cell estimated from like compounds, by learned potentials and a fit to DFT's volumes"}, "values": {"electron_mass_mₑ": 0.48, "electron_masses_by_direction_mₑ": {"along b": 0.34, "at 2° from c": 0.41, "at 2° from the normal to the bc plane": 1.1}, "electron_density_of_states_mass_mₑ": 0.52, "effective_density_of_conduction_states_at_300_K_per_cm3": 9.4e+18, "conduction_bottom_at": "zone-boundary point k = (1, 0, 0)", "distance_to_the_next_conduction_band_eV": 0.53, "hole_mass_mₑ": 0.79, "hole_masses_by_direction_mₑ": {"along b": 0.41, "along c": 0.77, "normal to the bc plane": 18}, "hole_density_of_states_mass_mₑ": 1.3, "effective_density_of_valence_states_at_300_K_per_cm3": 3.7e+19, "valence_top_at": "Γ", "distance_to_the_next_valence_band_eV": 0.44}, "ground_state": {"method": "r²SCAN+rVV10", "program": "dft", "energy_above_hull_meV_per_atom": 19, "magnetic_order": "none"}, "run_times": {"this_property": ["r²SCAN+rVV10 single point with band energies, 6 runs (12 atoms, 36 k-points): from 18 s (bands at 50 k-points) to 51 s (bands at 320 k-points) on 16 vCPUs (Intel Xeon), summing to 3.7 min.", "BoltzTraP2, band interpolation and Boltzmann transport (12 atoms, 4 bands, 709 irreducible k-points): 18 s on 4 vCPUs (AMD EPYC).", "Together these used 61 vCPU-minutes."]}}